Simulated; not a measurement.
{"material": "R-3m RbSmSe₂(10-11) on Fm-3m BaO(100)", "family": "junctions of semiconductors and insulators", "design": {"substrate": "BaO", "film": "RbSmSe2", "fit": 1}, "method": "One abrupt interface between two stoichiometric slabs in vacuum, at 0 K, with the film strained to the substrate. Indices are on the axes of each space group's standard setting. Each crystal was relaxed beforehand in r²SCAN+rVV10 in VASP. The learned potential PET-MAD ranked its faces and endings, and with D3 chose the arrangement, and but for magnetic metals and some other magnets set the film's thinning and inner displacements and each slab's far face, which DFT holds as they are. r²SCAN+rVV10 in our DFT code (PAW, 480 eV, dipole correction) relaxed up to 6 Å on each side of the interface, and the same atoms of each slab alone, for up to three pairs of endings. The values are those of the pair with the highest work of separation less the cost of its two cuts, which is the potential's less what the bare slabs gain in DFT. Band edges are those of the unstrained bulk crystals in HSE06, plus any spin–orbit shift from r²SCAN in VASP, lined up by the atoms' potentials in each slab's middle, and followed to the interface along any field there.", "check_against_measurements": {"summary": "The valence offsets were compared with published measurements on 103 pairs, whatever face was measured, and the conduction offsets on 40, many of them derived from measured gaps. They were 0.91 and 0.93 eV off (root mean square). Half of the valence offsets were within 0.38 eV, but 19 missed by over 1 eV, and the worst by 3.9 eV. Sorted afterwards, those with a face that is said to be made neutral by a partly filled plane, or with a warning of a field, did no better than predicting no change, and those with a gap of over 6 eV were about 1.2 eV off. The work and the dipole are unchecked. About a fifth of the library was added after this comparison: most of its magnets, ordered alloys and semimetals, every crystal of over 24 atoms, and those with Pr, Nd or a noble gas.", "properties": {"valence offset": {"bar": "missed, with a mean error in a change of 0.92 eV, against a bar of 0.35 and 1.76 for predicting no change", "least_change_taken_as_resolved": "0.95 eV"}, "conduction offset": {"bar": "missed, with a mean error in a change of 0.70 eV, against a bar of 0.35 and 1.42 for predicting no change", "least_change_taken_as_resolved": "0.95 eV"}}}, "known_limit": "Where our DFT code holds a lanthanide's 4f shell in the core, it uses pslibrary's PAW files with an added f projector. That projector was set by agreement with VASP, so a repeat in VASP isn't wholly independent. Our DFT code often warns that a k-mesh, which is shifted off Γ, lacks the crystal's symmetry. For 107 bulk crystals with that warning, the HSE06 gaps were within 0.1 eV of VASP's. Its effect on the slabs is untested.", "warnings": ["The 4f electrons of Sm are held in the core, as for a trivalent atom, by pslibrary's PAW files with an added f projector that was set by agreement with VASP.", "Nothing tests how far the two crystals would react in time, or whether this interface could be grown. Other faces, endings or oxygen contents can give very different values."], "caution": "Some of these results are doubtful; see the notes after them.", "substrate": {"formula": "BaO", "space_group": "Fm-3m", "lattice_lengths_A": [5.516, 5.516, 5.516], "face": "(100)", "cells_in_the_ending": 1, "outer_planes_before_relaxing": "BaO, BaO at 2.8 Å", "on_the_relaxed_bare_face": "each element's outermost atom lies at a depth of 0.0 Å for Ba and 0.1 Å for O", "hse06_gap_eV": 3.23, "r2scan_rvv10_gap_without_spin_orbit_coupling_eV": 2.27, "spin_orbit_coupling_included": true, "bare_ionisation_energy_eV": 4.07, "bare_electron_affinity_eV": 0.85}, "film": {"formula": "RbSmSe2", "space_group": "R-3m", "lattice_lengths_A": [4.289, 4.289, 23.726], "face": "(10-11)", "cells_in_the_ending": 2, "outer_planes_before_relaxing": "Rb, Se₂ at 0.9 Å, Sm₂ at 1.8 Å, Se₂ at 2.8 Å", "on_the_relaxed_bare_face": "each element's outermost atom lies at a depth of 0.0 Å for Rb, 1.0 Å for Se and 2.1 Å for Sm", "note": "The lattice lengths are the unstrained crystal's, and the bare levels the strained film's.", "hse06_gap_eV": 2.51, "r2scan_rvv10_gap_without_spin_orbit_coupling_eV": 2.19, "spin_orbit_coupling_included": true, "bare_ionisation_energy_eV": 4.59, "bare_electron_affinity_eV": 2.08}, "fit": "4 cells of RbSmSe₂(10-11) on 9 of BaO(100), with [1-210] along [01-3], in 136.9 Å² and 206 atoms; the film is strained by +3.2% and −3.4% in the plane and +0.6% along its normal", "values": {"valence_offset_eV": -0.86, "conduction_offset_eV": -1.58, "work_of_separation_J_per_m2": 0.28, "shortest_distance_across_A": 2.73, "interface_dipole_eV": -0.34, "alignment": "staggered (type II), with the lower conduction edge in RbSmSe₂ and the higher valence edge in BaO"}, "standard_errors": {}, "definitions": {"valence_offset_eV": "The film's valence edge less the substrate's.", "conduction_offset_eV": "The film's conduction edge less the substrate's.", "work_of_separation_J_per_m2": "The energy to part the interface into two relaxed slabs, with the film still strained.", "shortest_distance_across_A": "The shortest distance between an atom of the substrate and one of the film.", "interface_dipole_eV": "How far joining raises the film's levels against the substrate's, from where a common vacuum level puts them."}, "search": ["the learned potential PET-MAD, with D3's dispersion, relaxed 32 placings, and has a work of separation of 0.32 J/m² for this one", "BaO ends, before relaxing and in one cell of its face, in BaO, BaO at 2.8 Å", "RbSmSe₂(10-11) is made neutral by a partly filled outer plane, and ends, before relaxing and in 2 cells of its face, in Rb, Se₂ at 0.9 Å, Sm₂ at 1.8 Å, Se₂ at 2.8 Å", "the potential has no spin, and was given Y in place of Sm"], "other_endings": [], "bonding": "shortest distance across 2.73 Å (Rb–O, the film's atom first); contacts within 1.17 times their covalent radii and 0.7 Å of both atoms' shortest: Rb–O 1.5 per nm² at 2.73–2.77 Å, Rb–Ba 0.7 per nm² at 3.39 Å, Se–Ba 2.9 per nm² at 3.45–3.84 Å", "structure": {"cell_A": [[3.901, 7.801, 0.0], [-15.603, 3.901, 0.0], [0.0, 0.0, 51.2]], "symbols": "Ba O Ba O Ba O Ba O Ba O Ba O Ba O Ba O Ba O Ba O Ba O Ba O Ba O Ba O Ba O Ba O Ba O Ba O Ba O Ba O Ba O Ba O Ba O Ba O Ba O Ba O Ba O Ba O Ba O Ba O Ba O Ba O Ba O Ba O Ba O Ba O Ba O Ba O Ba O Ba O Ba O Ba O Ba O Ba O Ba O Ba O Ba O Ba O Ba O Ba O Ba O Ba O Ba O Ba O Ba O Ba O Ba O Ba O Ba O Ba O Ba O Ba O Ba O Rb Se Se Sm Sm Se Se Rb Rb Se Se Sm Sm Se Se Rb Rb Se Se Sm Sm Se Se Rb Rb Se Se Sm Sm Se Se Rb Rb Se Se Sm Sm Se Se Rb Rb Se Se Sm Sm Se Se Rb Rb Se Se Sm Sm Se Se Rb Rb Se Se Sm Sm Se Se Rb Rb Se Se Sm Sm Se Se Rb Rb Se Se Sm Sm Se Se Rb", "substrate_atoms": 126, "positions_from_the_learned_potential_A": [[-11.7, 7.8, 6.89], [-9.76, 5.84, 7.03], [-9.75, 5.85, 9.62], [-11.71, 7.81, 9.56], [-11.7, 7.8, 12.4], [-9.75, 5.85, 12.4], [-9.75, 5.85, 15.16], [-11.7, 7.8, 15.16], [-11.7, 7.8, 17.92], [-9.75, 5.85, 17.92], [-9.79, 5.83, 20.69], [-11.7, 7.82, 20.69], [-11.74, 3.88, 23.52], [-9.72, 5.78, 23.3], [-11.7, 11.7, 6.89], [-9.76, 9.74, 7.03], [-9.75, 9.76, 9.62], [-0.01, 0.0, 9.56], [3.9, 7.8, 12.4], [-9.75, 9.75, 12.4], [-9.75, 9.75, 15.16], [3.9, 7.8, 15.16], [0.0, 0.0, 17.92], [-9.75, 9.75, 17.92], [-9.76, 9.76, 20.66], [-0.01, 0.02, 20.75], [-11.66, 7.74, 23.51], [-9.76, 9.75, 23.21], [-7.8, 7.8, 6.89], [-5.86, 5.84, 7.03], [-5.85, 5.85, 9.62], [-7.81, 7.81, 9.56], [-7.8, 7.8, 12.4], [-5.85, 5.85, 12.4], [-5.85, 5.85, 15.16], [-7.8, 7.8, 15.16], [-7.8, 7.8, 17.92], [-5.85, 5.85, 17.92], [-5.81, 5.83, 20.76], [-7.8, 7.78, 20.74], [-7.89, 3.75, 23.24], [-5.88, 5.86, 23.47], [-11.7, 3.9, 6.89], [-5.86, 9.74, 7.03], [-5.85, 9.76, 9.62], [-11.71, 3.9, 9.56], [-11.7, 3.9, 12.4], [-5.85, 9.75, 12.4], [-5.85, 9.75, 15.16], [-11.7, 3.9, 15.16], [-11.7, 3.9, 17.92], [-5.85, 9.75, 17.92], [-5.87, 9.68, 20.68], [-11.69, 3.9, 20.72], [-7.84, 7.82, 23.37], [-5.84, 9.68, 23.29], [-3.9, 7.8, 6.89], [-1.96, 5.84, 7.03], [-1.95, 5.85, 9.62], [-3.91, 7.81, 9.56], [-3.9, 7.8, 12.4], [-1.95, 5.85, 12.4], [-1.95, 5.85, 15.16], [-3.9, 7.8, 15.16], [-3.9, 7.8, 17.92], [-1.95, 5.85, 17.92], [-1.96, 5.86, 20.72], [-3.93, 7.77, 20.7], [-3.9, 3.87, 23.54], [-1.9, 5.92, 23.26], [-7.8, 3.9, 6.89], [-5.86, 1.94, 7.03], [-5.85, 1.95, 9.62], [-7.81, 3.9, 9.56], [-7.8, 3.9, 12.4], [-5.85, 1.95, 12.4], [-5.85, 1.95, 15.16], [-7.8, 3.9, 15.16], [-7.8, 3.9, 17.92], [-5.85, 1.95, 17.92], [-5.85, 1.9, 20.65], [-7.82, 3.89, 20.68], [-3.86, 7.75, 23.67], [-5.85, 1.99, 23.16], [-0.0, 3.9, 6.89], [-13.66, 5.84, 7.03], [-13.65, 5.85, 9.62], [-0.01, 3.9, 9.56], [-0.0, 3.9, 12.4], [-13.65, 5.85, 12.4], [-13.65, 5.85, 15.16], [-0.0, 3.9, 15.16], [-0.0, 3.9, 17.92], [-13.65, 5.85, 17.92], [-13.63, 5.89, 20.67], [0.02, 3.93, 20.79], [-15.45, 3.99, 23.38], [-13.61, 5.89, 23.22], [-0.0, 7.8, 6.89], [1.95, 5.84, 7.03], [1.95, 5.85, 9.62], [-0.01, 7.81, 9.56], [-0.0, 7.8, 12.4], [1.95, 5.85, 12.4], [1.95, 5.85, 15.16], [-0.0, 7.8, 15.16], [-0.0, 7.8, 17.92], [1.95, 5.85, 17.92], [1.96, 5.87, 20.8], [0.04, 7.82, 20.74], [-0.01, 3.94, 23.5], [1.96, 5.92, 23.55], [-3.9, 3.9, 6.89], [-1.96, 1.94, 7.03], [-1.95, 1.95, 9.62], [-3.91, 3.9, 9.56], [-3.9, 3.9, 12.4], [-1.95, 1.95, 12.4], [-1.95, 1.95, 15.16], [-3.9, 3.9, 15.16], [-3.9, 3.9, 17.92], [-1.95, 1.95, 17.92], [-1.95, 1.98, 20.72], [-3.9, 3.92, 20.74], [-0.06, 7.9, 23.47], [-1.94, 2.0, 23.35], [-11.42, 8.18, 44.31], [1.13, 3.4, 43.33], [3.02, 7.26, 43.34], [-6.89, 7.88, 42.21], [-8.92, 3.99, 42.17], [-9.55, 6.83, 41.46], [-7.57, 10.65, 41.41], [-12.68, 6.05, 40.7], [-10.72, 10.06, 40.66], [-6.07, 7.41, 39.62], [-8.02, 3.53, 39.61], [-8.61, 6.24, 38.77], [-6.66, 10.14, 38.77], [-11.06, 5.17, 37.78], [-9.11, 9.07, 37.78], [-14.22, 4.44, 36.92], [-12.27, 8.34, 36.92], [-7.63, 5.65, 36.07], [-5.68, 9.55, 36.07], [-10.08, 4.57, 35.08], [-8.13, 8.47, 35.08], [-12.53, 3.5, 34.09], [-10.58, 7.4, 34.09], [-11.79, 10.57, 33.23], [-13.74, 6.67, 33.23], [-9.09, 3.98, 32.38], [-7.14, 7.88, 32.38], [-7.64, 10.61, 31.49], [-9.58, 6.7, 31.49], [-10.17, 9.47, 30.59], [-12.12, 5.55, 30.58], [2.32, 4.83, 29.63], [0.38, 1.09, 29.44], [-6.7, 10.08, 28.78], [-8.63, 6.16, 28.78], [-9.27, 8.99, 28.06], [-11.27, 5.03, 28.03], [-11.45, 7.6, 26.92], [-13.45, 3.69, 26.8], [-6.69, 5.24, 26.1], [-5.57, 2.33, 44.31], [-4.72, 9.26, 43.33], [-6.74, 5.31, 43.34], [-1.04, 2.03, 42.21], [0.83, 5.94, 42.17], [-3.7, 0.98, 41.46], [-1.72, 4.8, 41.41], [-2.92, 8.0, 40.7], [-4.86, 4.21, 40.66], [-0.22, 1.56, 39.62], [1.73, 5.48, 39.61], [1.14, 8.19, 38.77], [-0.81, 4.29, 38.77], [-1.31, 7.12, 37.78], [-3.26, 3.22, 37.78], [-4.47, 6.39, 36.92], [-6.42, 2.49, 36.92], [2.12, 7.6, 36.07], [0.17, 3.7, 36.07], [-0.33, 6.52, 35.08], [-2.28, 2.62, 35.08], [-2.78, 5.45, 34.09], [-4.73, 1.55, 34.09], [-5.94, 4.72, 33.23], [-3.99, 8.62, 33.23], [0.66, 5.93, 32.38], [-1.29, 2.03, 32.38], [-1.78, 4.76, 31.48], [0.17, 8.66, 31.51], [-4.31, 3.62, 30.54], [-2.37, 7.54, 30.57], [-7.44, 2.92, 29.46], [-5.48, 6.92, 29.51], [-0.8, 4.28, 28.77], [1.13, 8.1, 28.82], [-3.34, 3.1, 28.04], [-1.47, 7.05, 28.04], [-5.47, 1.77, 26.73], [-3.58, 5.65, 26.81], [2.57, 6.49, 26.2]], "relaxed_positions_A": [[-11.7, 7.8, 6.89], [-9.76, 5.84, 7.03], [-9.75, 5.85, 9.62], [-11.71, 7.81, 9.56], [-11.7, 7.8, 12.4], [-9.75, 5.85, 12.4], [-9.75, 5.85, 15.16], [-11.7, 7.8, 15.16], [-11.7, 7.8, 17.92], [-9.75, 5.85, 17.92], [-9.79, 5.83, 20.69], [-11.7, 7.81, 20.72], [-11.74, 3.87, 23.49], [-9.72, 5.76, 23.31], [-11.7, 11.7, 6.89], [-9.76, 9.74, 7.03], [-9.75, 9.76, 9.62], [-0.01, 0.0, 9.56], [3.9, 7.8, 12.4], [-9.75, 9.75, 12.4], [-9.75, 9.75, 15.16], [3.9, 7.8, 15.16], [0.0, 0.0, 17.92], [-9.75, 9.75, 17.92], [-9.76, 9.76, 20.66], [-0.01, 0.01, 20.77], [-11.67, 7.74, 23.49], [-9.76, 9.71, 23.21], [-7.8, 7.8, 6.89], [-5.86, 5.84, 7.03], [-5.85, 5.85, 9.62], [-7.81, 7.81, 9.56], [-7.8, 7.8, 12.4], [-5.85, 5.85, 12.4], [-5.85, 5.85, 15.16], [-7.8, 7.8, 15.16], [-7.8, 7.8, 17.92], [-5.85, 5.85, 17.92], [-5.83, 5.83, 20.75], [-7.81, 7.76, 20.77], [-7.88, 3.74, 23.25], [-5.92, 5.81, 23.44], [-11.7, 3.9, 6.89], [-5.86, 9.74, 7.03], [-5.85, 9.76, 9.62], [-11.71, 3.9, 9.56], [-11.7, 3.9, 12.4], [-5.85, 9.75, 12.4], [-5.85, 9.75, 15.16], [-11.7, 3.9, 15.16], [-11.7, 3.9, 17.92], [-5.85, 9.75, 17.92], [-5.88, 9.69, 20.67], [-11.7, 3.88, 20.76], [-7.84, 7.81, 23.37], [-5.89, 9.69, 23.27], [-3.9, 7.8, 6.89], [-1.96, 5.84, 7.03], [-1.95, 5.85, 9.62], [-3.91, 7.81, 9.56], [-3.9, 7.8, 12.4], [-1.95, 5.85, 12.4], [-1.95, 5.85, 15.16], [-3.9, 7.8, 15.16], [-3.9, 7.8, 17.92], [-1.95, 5.85, 17.92], [-1.96, 5.85, 20.71], [-3.93, 7.76, 20.79], [-3.91, 3.88, 23.51], [-1.9, 5.88, 23.26], [-7.8, 3.9, 6.89], [-5.86, 1.94, 7.03], [-5.85, 1.95, 9.62], [-7.81, 3.9, 9.56], [-7.8, 3.9, 12.4], [-5.85, 1.95, 12.4], [-5.85, 1.95, 15.16], [-7.8, 3.9, 15.16], [-7.8, 3.9, 17.92], [-5.85, 1.95, 17.92], [-5.85, 1.91, 20.65], [-7.83, 3.87, 20.7], [-3.86, 7.76, 23.57], [-5.87, 1.96, 23.15], [-0.0, 3.9, 6.89], [-13.66, 5.84, 7.03], [-13.65, 5.85, 9.62], [-0.01, 3.9, 9.56], [0.0, 3.9, 12.4], [-13.65, 5.85, 12.4], [-13.65, 5.85, 15.16], [0.0, 3.9, 15.16], [0.0, 3.9, 17.92], [-13.65, 5.85, 17.92], [-13.62, 5.88, 20.66], [0.01, 3.92, 20.8], [-15.46, 3.99, 23.37], [-13.64, 5.89, 23.19], [-0.0, 7.8, 6.89], [1.95, 5.84, 7.03], [1.95, 5.85, 9.62], [-0.01, 7.81, 9.56], [0.0, 7.8, 12.4], [1.95, 5.85, 12.4], [1.95, 5.85, 15.16], [0.0, 7.8, 15.16], [0.0, 7.8, 17.92], [1.95, 5.85, 17.92], [1.96, 5.86, 20.78], [0.04, 7.81, 20.78], [-0.0, 3.92, 23.47], [1.94, 5.9, 23.51], [-3.9, 3.9, 6.89], [-1.96, 1.94, 7.03], [-1.95, 1.95, 9.62], [-3.91, 3.9, 9.56], [-3.9, 3.9, 12.4], [-1.95, 1.95, 12.4], [-1.95, 1.95, 15.16], [-3.9, 3.9, 15.16], [-3.9, 3.9, 17.92], [-1.95, 1.95, 17.92], [-1.95, 1.97, 20.72], [-3.9, 3.9, 20.79], [-0.06, 7.88, 23.43], [-1.93, 1.95, 23.35], [-11.34, 8.2, 44.43], [1.22, 3.42, 43.45], [3.1, 7.27, 43.46], [-6.8, 7.9, 42.33], [-8.84, 4.0, 42.29], [-9.46, 6.85, 41.58], [-7.49, 10.67, 41.53], [-12.59, 6.06, 40.81], [-10.63, 10.08, 40.78], [-5.99, 7.43, 39.74], [-7.94, 3.54, 39.73], [-8.53, 6.26, 38.89], [-6.58, 10.16, 38.89], [-10.98, 5.19, 37.9], [-9.03, 9.09, 37.9], [-14.14, 4.45, 37.04], [-12.19, 8.36, 37.04], [-7.54, 5.67, 36.19], [-5.59, 9.57, 36.19], [-9.99, 4.59, 35.2], [-8.04, 8.49, 35.2], [-12.44, 3.52, 34.21], [-10.49, 7.42, 34.21], [-11.7, 10.59, 33.35], [-13.65, 6.69, 33.35], [-9.01, 4.0, 32.5], [-7.06, 7.9, 32.5], [-7.58, 10.63, 31.53], [-9.53, 6.73, 31.53], [-10.16, 9.51, 30.63], [-12.11, 5.59, 30.62], [2.34, 4.89, 29.66], [0.4, 1.12, 29.47], [-6.66, 10.09, 28.8], [-8.59, 6.17, 28.79], [-9.27, 9.02, 28.02], [-11.26, 5.07, 28.01], [-11.54, 7.67, 26.93], [-13.51, 3.76, 26.79], [-6.71, 5.27, 26.04], [-5.49, 2.35, 44.43], [-4.63, 9.27, 43.45], [-6.65, 5.32, 43.46], [-0.95, 2.05, 42.33], [0.92, 5.95, 42.29], [-3.61, 1.0, 41.58], [-1.64, 4.82, 41.53], [-2.84, 8.01, 40.81], [-4.78, 4.23, 40.78], [-0.14, 1.58, 39.74], [1.81, 5.49, 39.73], [1.22, 8.21, 38.89], [-0.73, 4.31, 38.89], [-1.23, 7.14, 37.9], [-3.18, 3.24, 37.9], [-4.39, 6.41, 37.04], [-6.34, 2.5, 37.04], [2.21, 7.62, 36.19], [0.26, 3.72, 36.19], [-0.24, 6.54, 35.2], [-2.19, 2.64, 35.2], [-2.69, 5.47, 34.21], [-4.64, 1.57, 34.21], [-5.85, 4.73, 33.35], [-3.9, 8.64, 33.35], [0.74, 5.95, 32.5], [-1.21, 2.05, 32.5], [-1.73, 4.79, 31.52], [0.22, 8.69, 31.54], [-4.3, 3.66, 30.6], [-2.37, 7.58, 30.63], [-7.42, 2.97, 29.49], [-5.46, 6.94, 29.54], [-0.76, 4.31, 28.8], [1.18, 8.12, 28.83], [-3.33, 3.14, 28.01], [-1.48, 7.11, 28.03], [-5.55, 1.87, 26.75], [-3.63, 5.72, 26.81], [2.49, 6.51, 26.11]], "largest_force_eV_per_A": 0.048}, "notes_on_the_results": {"warnings": ["RbSmSe₂'s bare levels, and so the dipole, are those of its partly filled plane, and may be far from a real surface's. So may the line-up, where the crystals hardly bond."]}, "run_times": ["structure search with the learned potential PET-MAD and D3 (206 atoms): 158 s on 16 vCPUs (AMD EPYC).", "r²SCAN+rVV10 potentials and edges of a bulk crystal in our DFT code, 2 runs (2 to 4 atoms): 4 to 5 s each on 16 vCPUs (AMD EPYC).", "HSE06 band edges of a bulk crystal in our DFT code (2 atoms): 5 s on 16 vCPUs (AMD EPYC).", "HSE06 band edges of a bulk crystal in our DFT code (4 atoms): 21 s on 16 vCPUs (AMD EPYC).", "r²SCAN+rVV10 relaxation of a slab in our DFT code, 3 runs (80 to 206 atoms): 233 to 3,041 s each on 16 vCPUs (Intel Xeon).", "r²SCAN+rVV10 single point of a slab in our DFT code (206 atoms): 290 s on 60 vCPUs (Intel Xeon).", "r²SCAN+rVV10 single point of a slab in our DFT code, 2 runs (80 to 126 atoms): 252 s each on 16 vCPUs (Intel Xeon)."]}